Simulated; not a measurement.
{"reaction": "AlH(CH3)2 + SiCl4 → AlH(CH3)Cl + SiCl3CH3", "what": "Exchange of ligands in the gas: CH3 on Al changes places with Cl on the Si of SiCl4.", "about": "One reaction of two uncharged molecules in the gas. The first is a precursor for atomic layer or chemical vapour deposition, a fragment of one or the product of its earlier exchanges, and the other a co-reactant, etchant, by-product or radical that it may meet. Such reactions run where doses overlap, and are only analogues of those on a surface. The reaction was listed by rule, so the same pair may react faster in another way, and its molecules may never have been made. Each is taken as a monomer, though some, such as BH3 and many of Al's, dimerise. Formulas show which atoms are joined, and no multiple bonds.", "method": {"program": "PySCF 2.15.1, in Gaussian basis sets with density fitting. Elements beyond Kr have scalar-relativistic core potentials, and lighter ones no relativity.", "search": "The learned potential OrbMol-v2 searched each molecule's shapes, conformers and spins. It sought the path from random guesses with the bonds half made, and by drawing the free molecules together, and followed each saddle down on both sides. Isomers of one complex are taken to interconvert freely.", "structures": "The lowest few forms of each molecule and the lowest path's saddles were relaxed in ωB97X-D3(BJ), in def2-TZVP with def2-SVP on C and H. So were that path's intermediates, and the reactants' complex and the deepest one where the potential binds them by over 34 kJ/mol, in one whole spin. That functional also gave the harmonic vibrations (by finite differences), the dipoles, the Mayer bond orders and the Hirshfeld charges, whose free atoms are spherical, spin-restricted Hartree–Fock ones.", "energies": "Single points on those structures in def2-TZVPD, with no counterpoise correction. ωB97M-V is the main method, and each molecule has the spin that is lowest in it. Open shells are unrestricted, and so is a singlet saddle, pair's complex or molecule with a partly filled d shell, where ωB97X-D3(BJ) finds that lower. Those states were tested for stability only in that functional, from which the others start. The d⁰ molecules of Cr, Ru and Os were tested too, unless a doubt says otherwise, but are taken as open shells only where all four functionals prefer that by 8 kJ/mol or more, since exact exchange favours it. Other singlet molecules are restricted and untested. r²SCAN has no exact exchange, and usually puts barriers too low. Spin–orbit coupling is left out, but for the levels of free O, OH and halogen atoms, which are from separate first-order PBE0 runs in our DFT code.", "CCSD(T)": "On restricted Hartree–Fock orbitals with a frozen core, in def2-TZVPP, plus MP2's change on going to def2-QZVPP. It isn't extrapolated to a complete basis. Transition metals' outer s and p shells, and the d shells of Ga to Br and In to I, are correlated in these valence bases with no counterpoise correction, which overbinds their saddles and complexes (by up to 26 kJ/mol, or 39%, in a few tests in MP2).", "thermal_terms": "Ideal gases at 1 bar, of rigid rotors with unscaled harmonic vibrations, each in one conformer. The entropy of modes under about 100 cm⁻¹ is damped by Grimme's formula. All the methods share these terms.", "rates": "Transition-state theory from the free reactants over each saddle, with Eckart's tunnelling. That is in series with their meeting, as hard spheres 5 Å across, and with the products' parting, by detailed balance with such a meeting (or for a single product, with its falling apart at kT/h). They're forward rates, in the limit of high pressure, with any complex in a steady state. An error of 10 kJ/mol changes one eightfold at 300 °C. The shared entropies' error can be tenfold too, and isn't in the spread."}, "known_errors": ["Against measurements on small molecules, ωB97M-V missed three of our five marks. Its reaction enthalpies are off by 7 kJ/mol on average (8%) in 27 cases with no transition metal, which passed, and by 20 (24%) in 14 with one, which missed. Its 16 rates of abstraction are off threefold on average, which passed. Its 12 other rates are off twentyfold, and their changes between like cases by 106%, which missed. The worst are its only two of transition metals: Ti(NMe2)4 with NH3 is ten million times too slow, for no known reason, and Fe(CO)4 with H2, which changes spin, 20,000 times too fast. Its 20 activation energies are off by 7 kJ/mol (42%), which missed. In that order CCSD(T), which lacks that Ti case, is off by 6%, 16%, elevenfold, eightfold and 21%. Four more cases have no calculated rate. Nearly all the rates are of silanes and germanes, and none is of Mo, W, Ru, Rh or Ir, nor of an exchange between centres, a silylation, an addition to an oxo or a transfer of O.", "In 47 random cases with a rate, most of them small, a separate search from other random starts gave one over ten times higher in 1 (2%), by 300,000 times, and over ten times lower in 2.", "DFT refines only the potential's lowest saddle for a stage, unless that fails. "], "molecules": {"AlH(CH3)2": {"spin": "singlet", "reacting_bonds": ["Al–C 1.95 Å, order 1.06"], "charges_e": ["Al +0.55"], "dipole_D": 0.75, "symmetry_number": 2}, "SiCl4": {"spin": "singlet", "reacting_bonds": ["Si–Cl 2.02 Å, order 1.25"], "charges_e": ["Si +0.34"], "dipole_D": 0.01, "symmetry_number": 12}, "AlH(CH3)Cl": {"spin": "singlet", "reacting_bonds": ["Al–Cl 2.10 Å, order 1.16"], "charges_e": ["Al +0.55"], "dipole_D": 1.95, "symmetry_number": 1}, "SiCl3CH3": {"spin": "singlet", "reacting_bonds": ["Si–C 1.84 Å, order 1.18"], "charges_e": ["Si +0.36"], "dipole_D": 2.03, "symmetry_number": 3}}, "reaction_enthalpy_at_298_K_kJ_mol": {"ωB97M-V": -99.5, "PW6B95-D3(BJ)": -99.3, "PBE0-D3(BJ)": -100.0, "r²SCAN-D4": -100.7, "CCSD(T)": -101.2, "range": "1.9 kJ/mol, 2% of their mean size", "signs": "agree"}, "of_which_zero_point_kJ_mol": 5.0, "reaction_entropy_at_298_K_J_mol_K": 8.2, "ωB97M-V_reaction_free_energy_at_1_bar_kJ_mol": {"100 °C": -102.9, "200 °C": -104.1, "300 °C": -105.4, "400 °C": -106.7}, "paths": [{"whole_spin": "singlet", "tries": 128, "path": "The lowest found. A lower one may exist.", "stages": [{"saddle_between": "the reactants' complex and the products' complex, by descents on the potential, whose saddle is like this one", "imaginary_mode_cm-1": "190i", "enthalpy_over_the_free_reactants_at_298_K_kJ_mol": {"ωB97M-V": 76.2, "PW6B95-D3(BJ)": 67.9, "PBE0-D3(BJ)": 67.2, "r²SCAN-D4": 71.7, "CCSD(T)": 83.7, "range": "16.5 kJ/mol, 22% of their mean size", "signs": "agree"}, "of_which_zero_point_kJ_mol": 9.3, "entropy_at_298_K_J_mol_K": -185.7, "parting": ["Al–C 2.04 Å, order 0.70", "Si–Cl 2.15 Å, order 0.88"], "forming": ["Al–Cl 2.33 Å, order 0.51", "Si–C 2.37 Å, order 0.49"], "charge_on_the_first_reactants_atoms_e": -0.03, "structure_Å": "Al 0.00 0.00 0.00; C 1.92 -0.63 -0.24; H 2.51 0.18 0.22; H 1.64 -0.30 -1.27; H 2.62 -1.44 -0.50; C 0.04 1.91 0.34; H 0.76 2.18 1.14; H 0.32 2.48 -0.56; H -0.95 2.28 0.66; H -1.04 -0.73 -0.93; Cl 0.82 -3.83 2.67; Si 1.29 -2.32 1.30; Cl 0.84 -3.40 -0.38; Cl 3.15 -1.91 2.04; Cl -0.25 -1.03 2.07"}], "lowest_complexes_found": [{"what": "the products' complex", "enthalpy_over_the_free_reactants_at_298_K_kJ_mol": {"ωB97M-V": -131.1, "PW6B95-D3(BJ)": -133.2, "PBE0-D3(BJ)": -133.4, "r²SCAN-D4": -131.8, "range": "2.3 kJ/mol, 2% of their mean size", "signs": "agree"}, "entropy_at_298_K_J_mol_K": -152.6, "parting": ["Al–C 3.71 Å, order 0.00", "Si–Cl 3.79 Å, order 0.02"], "forming": ["Al–Cl 2.13 Å, order 1.06", "Si–C 1.83 Å, order 1.21"], "other_bonds_between_the_two": ["Al–Cl 2.55 Å, order 0.33"], "charge_on_the_first_reactants_atoms_e": 0.03}]}], "rates": {"°C": [100, 200, 300, 400], "log10_rate_constant_cm3_per_molecule_and_s": {"ωB97M-V": [-26.8, -24.3, -22.7, -21.5], "PW6B95-D3(BJ)": [-25.6, -23.4, -21.9, -20.9], "PBE0-D3(BJ)": [-25.5, -23.3, -21.9, -20.8], "r²SCAN-D4": [-26.1, -23.8, -22.3, -21.2], "CCSD(T)": [-27.8, -25.2, -23.4, -22.1], "range": [2.3, 1.9, 1.5, 1.3]}, "ωB97M-V_log10_chance_per_collision": [-17.3, -14.9, -13.3, -12.2], "ωB97M-V_limited_at_300_°C_by": "a saddle", "ωB97M-V_tunnelling_factor_at_the_highest_saddle": [1.0, 1.0, 1.0, 1.0]}, "run_times": ["search over shapes, conformers and spins, with the learned potential OrbMol-v2, 4 runs (5 to 10 atoms): 10 to 19 s each on 4 vCPUs (AMD EPYC, Intel Xeon).", "ωB97X-D3(BJ) relaxations and vibrations, and single points in four functionals, in PySCF, 2 runs (7 to 10 atoms): 58 to 106 s each on 4 vCPUs (AMD EPYC).", "ωB97X-D3(BJ) relaxations and vibrations, and single points in four functionals, in PySCF, 2 runs (5 to 8 atoms): 105 to 155 s each on 8 vCPUs (AMD EPYC).", "search for a reaction's path, with the learned potential OrbMol-v2, 2 runs (15 atoms): 258 to 397 s each on 16 vCPUs (AMD EPYC, Intel Xeon).", "ωB97X-D3(BJ) saddle search and vibrations, and single points in four functionals, in PySCF (15 atoms): 807 s on 8 vCPUs (AMD EPYC).", "ωB97X-D3(BJ) relaxation of a complex, its vibrations, and single points in four functionals, in PySCF (15 atoms): 1,250 s on 8 vCPUs (Intel Xeon).", "CCSD(T) in a triple-zeta basis, and MP2 in that and a quadruple-zeta one, in PySCF (15 atoms): 2,829 s on 32 vCPUs (AMD EPYC).", "CCSD(T) in a triple-zeta basis, and MP2 in that and a quadruple-zeta one, in PySCF, 2 runs (7 to 10 atoms): 56 to 158 s each on 4 vCPUs (AMD EPYC).", "CCSD(T) in a triple-zeta basis, and MP2 in that and a quadruple-zeta one, in PySCF, 2 runs (5 to 8 atoms): 164 to 288 s each on 8 vCPUs (AMD EPYC)."]}